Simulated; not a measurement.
{"series": "The ideal strength of rock-salt crystals in compression along [1 1 0]", "what_changes": "the crystal", "about": "These values are gathered from the members' own records, and the series may have further members that aren't given here. A pair of members is compared in the methods that have both. The methods disagree on it if two put it in opposite orders, each by more than any stated margin, and it's otherwise too close to tell if one is within that margin. Signs are counted likewise. A percentage is null where the mean size is within the margin. Agreement between methods doesn't show that they're right.", "quantities": [{"quantity": "the peak stress, in GPa", "methods_and_checks": ["The ideal strength is the first peak of the true stress against the engineering strain, along a path that keeps the cell's periodicity and the symmetry that the load leaves. It is an upper bound for a crystal with no defects, and real ones usually fail far below it. Each functional followed its own path in VASP 6.6.1 (a patched build). Values of this sort haven't been checked against measurements."], "members": [{"member": "rock-salt TiN", "note": "In r²SCAN the path becomes unstable at about 19.8% strain and 125.9 GPa, which is 90% of its highest stress, by a soft phonon at q = (0, 0.5, -0.5). Beyond that the crystal would leave this path. It may fail there, or turn into a less symmetric form that carries more, which wasn't followed.", "r2SCAN": 139.8, "PBEsol": 134.3, "RPBE": 129.1}, {"member": "rock-salt ZrN", "note": "In r²SCAN the path becomes unstable at about 20.4% strain and 108.0 GPa, which is 68% of its highest stress, by a long elastic wave that runs along about (0, 0, 1) in x, y and z and moves the atoms along (1, 0, 0). Beyond that the crystal would leave this path. It may fail there, or turn into a less symmetric form that carries more, which wasn't followed. In r²SCAN there is no peak. The stress hadn't clearly fallen at a strain of 30.0%, where the path was ended. Its highest was 158.2 GPa. In PBEsol there is no peak. The stress hadn't clearly fallen at a strain of 30.0%, where the path was ended. Its highest was 162.6 GPa. In RPBE there is no peak. The stress hadn't clearly fallen at a strain of 30.0%, where the path was ended. Its highest was 150.7 GPa."}, {"member": "rock-salt NbN", "note": "In r²SCAN this structure is unstable, or nearly so, even with no load: its lowest phonon is 10.63i THz at q = (1, 0, 0), and its stiffness's least eigenvalue 65 GPa. So the values are those of a crystal that may distort only as far as its cell and symmetry allow.", "r2SCAN": 15.1, "PBEsol": 17.3, "RPBE": 15.3}], "agreement": {"margin": 0.2, "all methods": {"on_each_member's_sign": {"agree": 2, "disagree": 0}, "on_each_pair's_order": {"agree": 1, "disagree": 0}}, "PBEsol against r2SCAN": {"on_each_member's_sign": {"agree": 2, "disagree": 0}, "on_each_pair's_order": {"agree": 1, "disagree": 0}, "mean_difference": -1.65, "mean_absolute_difference_as_percent_of_the_mean_size": 5.0, "mean_absolute_difference_in_changes_between_members_as_percent_of_their_mean_size": 6.2}, "RPBE against r2SCAN": {"on_each_member's_sign": {"agree": 2, "disagree": 0}, "on_each_pair's_order": {"agree": 1, "disagree": 0}, "mean_difference": -5.25, "mean_absolute_difference_as_percent_of_the_mean_size": 7.0, "mean_absolute_difference_in_changes_between_members_as_percent_of_their_mean_size": 8.7}}}, {"quantity": "the strain at the peak, in per cent", "methods_and_checks": ["The ideal strength is the first peak of the true stress against the engineering strain, along a path that keeps the cell's periodicity and the symmetry that the load leaves. It is an upper bound for a crystal with no defects, and real ones usually fail far below it. Each functional followed its own path in VASP 6.6.1 (a patched build). Values of this sort haven't been checked against measurements."], "members": [{"member": "rock-salt TiN", "note": "In r²SCAN the path becomes unstable at about 19.8% strain and 125.9 GPa, which is 90% of its highest stress, by a soft phonon at q = (0, 0.5, -0.5). Beyond that the crystal would leave this path. It may fail there, or turn into a less symmetric form that carries more, which wasn't followed.", "r2SCAN": 25.1, "PBEsol": 25.0, "RPBE": 25.2}, {"member": "rock-salt ZrN", "note": "In r²SCAN the path becomes unstable at about 20.4% strain and 108.0 GPa, which is 68% of its highest stress, by a long elastic wave that runs along about (0, 0, 1) in x, y and z and moves the atoms along (1, 0, 0). Beyond that the crystal would leave this path. It may fail there, or turn into a less symmetric form that carries more, which wasn't followed. In r²SCAN there is no peak. The stress hadn't clearly fallen at a strain of 30.0%, where the path was ended. Its highest was 158.2 GPa. In PBEsol there is no peak. The stress hadn't clearly fallen at a strain of 30.0%, where the path was ended. Its highest was 162.6 GPa. In RPBE there is no peak. The stress hadn't clearly fallen at a strain of 30.0%, where the path was ended. Its highest was 150.7 GPa."}, {"member": "rock-salt NbN", "note": "In r²SCAN this structure is unstable, or nearly so, even with no load: its lowest phonon is 10.63i THz at q = (1, 0, 0), and its stiffness's least eigenvalue 65 GPa. So the values are those of a crystal that may distort only as far as its cell and symmetry allow.", "r2SCAN": 6.0, "PBEsol": 6.5, "RPBE": 6.5}], "agreement": {"margin": 2.0, "all methods": {"on_each_member's_sign": {"agree": 2, "disagree": 0}, "on_each_pair's_order": {"agree": 1, "disagree": 0}}, "PBEsol against r2SCAN": {"on_each_member's_sign": {"agree": 2, "disagree": 0}, "on_each_pair's_order": {"agree": 1, "disagree": 0}, "mean_difference": 0.2, "mean_absolute_difference_as_percent_of_the_mean_size": 1.9, "mean_absolute_difference_in_changes_between_members_as_percent_of_their_mean_size": 3.1}, "RPBE against r2SCAN": {"on_each_member's_sign": {"agree": 2, "disagree": 0}, "on_each_pair's_order": {"agree": 1, "disagree": 0}, "mean_difference": 0.3, "mean_absolute_difference_as_percent_of_the_mean_size": 1.9, "mean_absolute_difference_in_changes_between_members_as_percent_of_their_mean_size": 2.1}}}]}